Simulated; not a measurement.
{"series": "B at the grain boundaries of W (bcc)", "what_changes": "the boundary", "about": "These values are gathered from the members' own records, and the series may have further members that aren't given here. A pair of members is compared in the methods that have both. The methods disagree on it if two put it in opposite orders, each by more than any stated margin, and it's otherwise too close to tell if one is within that margin. Signs are counted likewise. A percentage is null where the mean size is within the margin. Agreement between methods doesn't show that they're right.", "quantities": [{"quantity": "segregation energy, in eV: the guest's lowest form at the boundary less its lowest in the bulk, so negative where it's bound", "methods_and_checks": ["r²SCAN relaxations, from a learned potential's search, with the other methods as single points on those structures, scaled to their own lattices. They're at 0 K, with one guest in a small periodic cell. In our tests on 14 cases in metals, twice the area moved the lowest segregation energy by 0.04 eV on average (6% of the mean size, and at most 0.20 eV), and the change in the work of separation by 0.05 eV on average (5% of the mean size, and at most 0.39 eV). Harder searches on other potentials found a form over 0.05 eV lower, in the bulk or at the boundary, in none of 40 random cases, and on the faces in 1 of 40. This sort missed its lab check, of segregation energies in metals. Differences between guests' enthalpies in one metal were off by 0.43 eV, or 139% of their measured size. The median of three of our higher-energy boundaries stood for a polycrystal. Ours is the lowest site's energy at 0 K, while a measurement is made hot, and averages over many sites."], "members": [{"member": "Σ3 (112)[1-10] symmetric tilt boundary", "r²SCAN": -1.7, "PBEsol": -1.64, "RPBE": -1.54}, {"member": "Σ3 (110) twist boundary", "r²SCAN": -1.66, "PBEsol": -1.58, "RPBE": -1.5}, {"member": "Σ5 (310)[001] symmetric tilt boundary", "r²SCAN": -4.27, "PBEsol": -4.24, "RPBE": -3.93}, {"member": "Σ13 (510)[001] symmetric tilt boundary", "r²SCAN": -4.81, "PBEsol": -4.68, "RPBE": -4.37}, {"member": "Σ7 (321)[-111] symmetric tilt boundary", "r²SCAN": -3.54, "PBEsol": -3.49, "RPBE": -3.22}, {"member": "Σ13 (431)[-111] symmetric tilt boundary", "r²SCAN": -3.31, "PBEsol": -3.23, "RPBE": -2.99}, {"member": "Σ11 (332)[1-10] symmetric tilt boundary", "r²SCAN": -2.97, "PBEsol": -2.93, "RPBE": -2.74}, {"member": "Σ3 (111)[1-10] symmetric tilt boundary", "r²SCAN": -3.57, "PBEsol": -3.51, "RPBE": -3.23}, {"member": "Σ11 (113)[1-10] symmetric tilt boundary", "r²SCAN": -4.48, "PBEsol": -4.43, "RPBE": -4.12}, {"member": "Σ9 (114)[1-10] symmetric tilt boundary", "r²SCAN": -4.23, "PBEsol": -4.15, "RPBE": -3.87}, {"member": "Σ19 (116)[1-10] symmetric tilt boundary", "r²SCAN": -4.09, "PBEsol": -4.0, "RPBE": -3.7}, {"member": "Σ17 (530)[001] symmetric tilt boundary", "r²SCAN": -3.97, "PBEsol": -3.86, "RPBE": -3.6}, {"member": "Σ5 (210)[001] symmetric tilt boundary", "note": "A form that counts at the boundary moves three or more of the host's atoms by over 0.6 Å in this narrow cell, so its energy may depend on the coverage. ", "r²SCAN": -4.2, "PBEsol": -4.16, "RPBE": -3.95}, {"member": "Σ9 (221)[1-10] symmetric tilt boundary", "r²SCAN": -3.47, "PBEsol": -3.55, "RPBE": -3.22}, {"member": "Σ5 (001) twist boundary", "r²SCAN": -4.51, "PBEsol": -4.32, "RPBE": -4.06}], "agreement": {"margin": 0.05, "all methods": {"on_each_member's_sign": {"agree": 15, "disagree": 0}, "on_each_pair's_order": {"agree": 97, "disagree": 1, "too_close_to_tell": 7}}, "PBEsol against r²SCAN": {"on_each_member's_sign": {"agree": 15, "disagree": 0}, "on_each_pair's_order": {"agree": 98, "disagree": 1, "too_close_to_tell": 6}, "mean_difference": 0.0673, "mean_absolute_difference_as_percent_of_the_mean_size": 2.1, "mean_absolute_difference_in_changes_between_members_as_percent_of_their_mean_size": 5.9}, "RPBE against r²SCAN": {"on_each_member's_sign": {"agree": 15, "disagree": 0}, "on_each_pair's_order": {"agree": 97, "disagree": 0, "too_close_to_tell": 8}, "mean_difference": 0.316, "mean_absolute_difference_as_percent_of_the_mean_size": 8.7, "mean_absolute_difference_in_changes_between_members_as_percent_of_their_mean_size": 10.0}}}, {"quantity": "change in the ideal work of separation, in eV for each guest, when the boundary is parted into two free faces, with the guest in its lowest form on or just under either face", "methods_and_checks": ["r²SCAN relaxations, from a learned potential's search, with the other methods as single points on those structures, scaled to their own lattices. They're at 0 K, with one guest in a small periodic cell. In our tests on 14 cases in metals, twice the area moved the lowest segregation energy by 0.04 eV on average (6% of the mean size, and at most 0.20 eV), and the change in the work of separation by 0.05 eV on average (5% of the mean size, and at most 0.39 eV). Harder searches on other potentials found a form over 0.05 eV lower, in the bulk or at the boundary, in none of 40 random cases, and on the faces in 1 of 40. This sort passed its lab check, of the sign of a guest's effect on cohesion in metals. Most of those measurements are loose, and the size of the change is unchecked."], "members": [{"member": "Σ3 (112)[1-10] symmetric tilt boundary", "r²SCAN": -1.09, "PBEsol": -1.02, "RPBE": -0.93}, {"member": "Σ3 (110) twist boundary", "r²SCAN": -0.9, "PBEsol": -0.81, "RPBE": -0.77}, {"member": "Σ5 (310)[001] symmetric tilt boundary", "r²SCAN": 0.4, "PBEsol": 0.54, "RPBE": 0.44}, {"member": "Σ13 (510)[001] symmetric tilt boundary", "note": "The host's moves on the faces count from a stored cell, which moves by up to 0.3 Å with no guest.", "r²SCAN": 0.71, "PBEsol": 0.72, "RPBE": 0.65}, {"member": "Σ7 (321)[-111] symmetric tilt boundary", "r²SCAN": 0.77, "PBEsol": 0.84, "RPBE": 0.77}, {"member": "Σ13 (431)[-111] symmetric tilt boundary", "r²SCAN": 0.57, "PBEsol": 0.62, "RPBE": 0.57}, {"member": "Σ11 (332)[1-10] symmetric tilt boundary", "r²SCAN": 0.4, "PBEsol": 0.44, "RPBE": 0.47}, {"member": "Σ3 (111)[1-10] symmetric tilt boundary", "r²SCAN": 1.15, "PBEsol": 1.24, "RPBE": 1.13}, {"member": "Σ11 (113)[1-10] symmetric tilt boundary", "r²SCAN": 0.6, "PBEsol": 0.75, "RPBE": 0.66}, {"member": "Σ9 (114)[1-10] symmetric tilt boundary", "r²SCAN": 0.38, "PBEsol": 0.46, "RPBE": 0.41}, {"member": "Σ19 (116)[1-10] symmetric tilt boundary", "r²SCAN": 0.12, "PBEsol": 0.15, "RPBE": 0.09}, {"member": "Σ17 (530)[001] symmetric tilt boundary", "r²SCAN": -0.05, "PBEsol": 0.03, "RPBE": -0.01}, {"member": "Σ5 (210)[001] symmetric tilt boundary", "note": "A form that counts at the boundary moves three or more of the host's atoms by over 0.6 Å in this narrow cell, so its energy may depend on the coverage. Relaxed again without the guest, the host of the form that the cut leaves ends in another form, 0.30 eV below the clean parted cell in r²SCAN. The guest's energies there count from that host. If it takes that form only once the guest has gone, they're too high by as much.", "r²SCAN": 0.28, "PBEsol": 0.42, "RPBE": 0.44}, {"member": "Σ9 (221)[1-10] symmetric tilt boundary", "r²SCAN": 0.61, "PBEsol": 0.82, "RPBE": 0.68}, {"member": "Σ5 (001) twist boundary", "r²SCAN": 0.36, "PBEsol": 0.43, "RPBE": 0.34}], "agreement": {"margin": 0.05, "all methods": {"on_each_member's_sign": {"agree": 14, "disagree": 0, "too_close_to_tell": 1}, "on_each_pair's_order": {"agree": 89, "disagree": 2, "too_close_to_tell": 14}}, "PBEsol against r²SCAN": {"on_each_member's_sign": {"agree": 14, "disagree": 0, "too_close_to_tell": 1}, "on_each_pair's_order": {"agree": 90, "disagree": 1, "too_close_to_tell": 14}, "mean_difference": 0.088, "mean_absolute_difference_as_percent_of_the_mean_size": 15.7, "mean_absolute_difference_in_changes_between_members_as_percent_of_their_mean_size": 9.4}, "RPBE against r²SCAN": {"on_each_member's_sign": {"agree": 14, "disagree": 0, "too_close_to_tell": 1}, "on_each_pair's_order": {"agree": 90, "disagree": 1, "too_close_to_tell": 14}, "mean_difference": 0.042, "mean_absolute_difference_as_percent_of_the_mean_size": 10.6, "mean_absolute_difference_in_changes_between_members_as_percent_of_their_mean_size": 12.6}}}]}